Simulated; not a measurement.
{"material": "C2/m TiO(20-1) on P6₃/mmc ScAl₃C₃(0001)", "family": "metals on semiconductors and insulators", "design": {"substrate": "ScAl3C3", "film": "TiO", "fit": 1}, "method": "One abrupt interface between two stoichiometric slabs in vacuum, at 0 K, with the film strained to the substrate. Indices are on the axes of each space group's standard setting. Each crystal was relaxed beforehand in r²SCAN+rVV10 in VASP. The learned potential PET-MAD ranked its faces and endings, and with D3 chose the arrangement, and but for magnetic metals and some other magnets set the film's thinning and inner displacements and each slab's far face, which DFT holds as they are. r²SCAN+rVV10 in our DFT code (PAW, 480 eV, dipole correction) relaxed up to 6 Å on each side of the interface, and the same atoms of each slab alone, for up to three pairs of endings. The values are those of the pair with the highest work of separation less the cost of its two cuts, which is the potential's less what the bare slabs gain in DFT. Band edges are those of the unstrained bulk crystals in HSE06, plus any spin–orbit shift from r²SCAN in VASP, lined up by the atoms' potentials in each slab's middle, and followed to the interface along any field there.", "check_against_measurements": {"summary": "The barriers were compared with published measurements on 249 pairs, whatever face was measured and with a pair's two barriers related by its measured gap, and were 0.45 eV off for electrons and 0.53 for holes (root mean square), with the largest misses on wide gaps. Their differences between two substrates under one metal beat predicting none, though for electrons only narrowly without the gaps of over 5 eV, but those between two metals on one substrate didn't: they were 0.44 eV off against 0.38, though 70% of those measured at 0.2 eV or more had the right sign. The works were compared with those of 62 pairs, mostly from liquid drops on ceramics or glass and then raised by 28% (the median by which the solid metals' calculated surface energies exceed their liquids' measured surface tensions), and were 0.76 J/m² too high on average, most of all on nitrides, SiC and diamond, and their differences were worse than predicting none (1.04 against 0.54 J/m²). The dipole is unchecked. Where two metals' barriers were calculated to differ by 0.65 eV or more, the measured difference was typically a third of that, so a ranking of metals is the calculation's, and may not hold in real contacts. The 25 electron barriers that were calculated at 0.6 eV or less, with 1.5 eV or more for holes, were 0.5 eV too low on average. About a fifth of the library was added after this comparison: most of its magnets, ordered alloys and semimetals, every crystal of over 24 atoms, and those with Pr, Nd or a noble gas. Eleven electron barriers with those metals, seven of them Cr's, were then 0.77 eV off, or 0.43 without Cr on BN, which was 2.2 eV too low. Three more were stopped unfinished.", "properties": {"electron barrier": {"bar": "missed, with an error in a change of substrate of 0.63 eV, against a bar of 0.40 and 1.31 for predicting no change", "least_change_taken_as_resolved": "0.65 eV"}, "hole barrier": {"bar": "missed, with an error in a change of substrate of 0.80 eV, against a bar of 0.40 and 1.71 for predicting no change", "least_change_taken_as_resolved": "0.8 eV"}}, "failed": {"a barrier's change between two metals on one substrate": "an error of 0.44 eV, against a bar of 0.40 and 0.38 for predicting no change", "work of separation": "an error in a change of 1.04 J/m², against a bar of 0.45 and 0.54 for predicting no change"}}, "known_limit": "Against measurements of liquid metals on crystals with a gap, this method's works of separation did worse than predicting no change. They are those of ideal, clean faces, and can be many times the measured ones, above all on diamond, SiC and nitrides.", "warnings": ["Nothing tests how far the two crystals would react in time, or whether this interface could be grown. Other faces, endings or oxygen contents can give very different values."], "caution": "Some of these results are doubtful; see the notes after them.", "substrate": {"formula": "ScAl3C3", "space_group": "P6_3/mmc", "lattice_lengths_A": [3.342, 3.342, 16.691], "face": "(0001)", "cells_in_the_ending": 2, "outer_planes_before_relaxing": "Sc, C₂ at 1.5 Å, Al₂ at 2.2 Å", "on_the_relaxed_bare_face": "each element's outermost atom lies at a depth of 0.0 Å for Sc, 1.0 Å for C and 1.7 Å for Al", "hse06_gap_eV": 0.73, "r2scan_rvv10_gap_without_spin_orbit_coupling_eV": 0.26, "spin_orbit_coupling_included": false, "bare_ionisation_energy_eV": 2.17, "bare_electron_affinity_eV": 1.44}, "film": {"formula": "TiO", "space_group": "C2/m", "lattice_lengths_A": [9.291, 4.128, 5.825], "face": "(20-1)", "cells_in_the_ending": 1, "outer_planes_before_relaxing": "TiO₃, Ti at 0.3 Å, Ti₃O₂ at 2.2 Å", "on_the_relaxed_bare_face": "each element's outermost atom lies at a depth of 0.0 Å for O and 0.1 Å for Ti", "note": "The lattice lengths are the unstrained crystal's, and the bare levels the strained film's.", "bare_work_function_eV": 2.48}, "fit": "3 cells of TiO(20-1) on 8 of ScAl₃C₃(0001), with [1-12] along [2-1-10], in 77.4 Å² and 258 atoms; the film is strained by +2.7% and −3.0% in the plane and −0.2% along its normal", "values": {"electron_barrier_eV": 0.62, "hole_barrier_eV": 0.11, "work_of_separation_J_per_m2": 1.51, "shortest_distance_across_A": 2.05, "interface_dipole_eV": 0.42}, "standard_errors": {}, "definitions": {"electron_barrier_eV": "The substrate's conduction edge less the Fermi level.", "hole_barrier_eV": "The Fermi level less the substrate's valence edge.", "work_of_separation_J_per_m2": "The energy to part the interface into two relaxed slabs, with the film still strained.", "shortest_distance_across_A": "The shortest distance between an atom of the substrate and one of the film.", "interface_dipole_eV": "How far joining raises the film's levels against the substrate's, from where a common vacuum level puts them."}, "search": ["the learned potential PET-MAD, with D3's dispersion, relaxed 32 placings of 2 pairs of endings, and has a work of separation of 1.61 J/m² for this one", "ScAl₃C₃(0001) is made neutral by a partly filled outer plane, and ends, before relaxing and in 2 cells of its face, in Sc, C₂ at 1.5 Å, Al₂ at 2.2 Å", "TiO ends, before relaxing and in one cell of its face, in TiO₃, Ti at 0.3 Å, Ti₃O₂ at 2.2 Å"], "other_endings": ["in the same DFT with TiO ending in Ti₃O₂, TiO₃ at 2.1 Å, Ti at 2.3 Å, which ranks 0.41 J/m² behind: electron barrier 0.77 eV, hole barrier −0.04 eV, dipole +0.58 eV and work of separation 1.12 J/m², with a bare work function of 2.79 eV for TiO and O–Sc nearest across (its joined cell's furthest atom, of Sc, moved 0.46 Å; less sure, for charge in r²SCAN's own bands, a negative barrier and states deep in a bare slab's gap)"], "bonding": "shortest distance across 2.05 Å (O–Sc, the film's atom first); contacts within 1.17 times their covalent radii and 0.7 Å of both atoms' shortest: O–Sc 7.8 per nm² at 2.05–2.38 Å, Ti–C 2.6 per nm² at 2.13–2.76 Å, Ti–Sc 5.2 per nm² at 2.65–2.82 Å", "structure": {"cell_A": [[3.342, -5.789, 0.0], [11.699, 2.895, 0.0], [0.0, 0.0, 50.4]], "symbols": "Sc C C Al Al Al C Al C Al Al C C Sc Sc C C Al Al Al C Al C Al Al C C Sc Sc C C Al Al Al C Al C Al Al C C Sc Sc C C Al Al Al C Al C Al Al C C Sc Sc C C Al Al Al C Al C Al Al C C Sc Sc C C Al Al Al C Al C Al Al C C Sc Sc C C Al Al Al C Al C Al Al C C Sc Sc C C Al Al Al C Al C Al Al C C Sc Sc C C Al Al Al C Al C Al Al C C Sc Sc C C Al Al Al C Al C Al Al C C Sc Sc C C Al Al Al C Al C Al Al C C Sc Sc C C Al Al Al C Al C Al Al C C Sc O Ti Ti Ti O Ti O O O Ti O Ti Ti Ti O Ti O O O Ti O Ti Ti Ti O Ti O O O Ti O Ti Ti Ti O Ti O O O Ti O Ti Ti Ti O Ti O O O Ti O Ti Ti Ti O Ti O O O Ti O Ti Ti Ti O Ti O O O Ti O Ti Ti Ti O Ti O O O Ti O Ti Ti Ti O Ti O O O Ti", "substrate_atoms": 168, "positions_from_the_learned_potential_A": [[8.48, -2.82, 6.82], [6.78, -1.88, 7.86], [4.92, -4.87, 8.07], [4.92, -1.02, 8.47], [3.44, -3.8, 8.71], [6.68, -1.94, 10.58], [5.01, -0.97, 10.58], [5.02, -4.82, 10.63], [3.33, -3.87, 10.68], [5.01, -0.96, 12.64], [3.34, -3.86, 12.64], [6.68, -1.93, 13.35], [5.01, -4.82, 13.35], [8.36, -2.89, 14.81], [5.01, -2.89, 14.81], [5.01, -0.96, 16.26], [3.34, -3.86, 16.26], [6.68, -1.93, 16.97], [5.01, -4.82, 16.97], [5.01, -0.96, 18.98], [6.68, -1.93, 18.98], [3.34, -3.86, 18.98], [5.01, -4.82, 18.98], [6.68, -1.93, 20.99], [5.01, -4.82, 20.99], [5.01, -0.96, 21.7], [3.34, -3.86, 21.7], [8.36, -2.89, 23.15], [5.01, -2.89, 23.15], [6.68, -1.93, 24.61], [5.01, -4.82, 24.61], [5.01, -0.96, 25.32], [3.34, -3.86, 25.32], [6.69, -1.95, 27.15], [5.02, -1.01, 27.26], [5.0, -4.85, 27.29], [3.33, -3.89, 27.41], [5.23, -0.98, 29.2], [3.27, -3.96, 29.49], [6.67, -2.01, 29.98], [5.13, -4.85, 30.25], [5.13, -2.91, 31.11], [6.81, 0.07, 6.82], [5.11, 1.02, 7.86], [3.25, -1.98, 8.07], [6.59, -3.92, 8.47], [1.77, -0.91, 8.71], [5.0, 0.96, 10.58], [6.69, -3.86, 10.58], [3.34, -1.93, 10.63], [1.66, -0.97, 10.68], [6.68, -3.86, 12.64], [1.67, -0.96, 12.64], [5.01, 0.96, 13.35], [3.34, -1.93, 13.35], [6.68, 0.0, 14.81], [3.34, 0.0, 14.81], [6.68, -3.86, 16.26], [1.67, -0.96, 16.26], [5.01, 0.96, 16.97], [3.34, -1.93, 16.97], [6.68, -3.86, 18.98], [5.01, 0.96, 18.98], [1.67, -0.96, 18.98], [3.34, -1.93, 18.98], [5.01, 0.96, 20.99], [3.34, -1.93, 20.99], [6.68, -3.86, 21.7], [1.67, -0.96, 21.7], [6.68, 0.0, 23.15], [3.34, 0.0, 23.15], [5.01, 0.96, 24.61], [3.34, -1.93, 24.61], [6.68, -3.86, 25.32], [1.67, -0.96, 25.32], [5.02, 0.94, 27.42], [6.66, -3.87, 27.28], [3.34, -1.94, 27.62], [1.66, -0.97, 27.41], [6.79, -3.8, 29.23], [1.55, -1.03, 29.56], [4.96, 0.88, 29.67], [3.46, -1.93, 29.88], [3.64, -0.02, 31.04], [1.79, -2.82, 6.82], [11.79, 1.02, 7.86], [9.94, -1.98, 8.07], [9.93, 1.87, 8.47], [8.45, -0.91, 8.71], [11.69, 0.96, 10.58], [10.03, 1.93, 10.58], [10.03, -1.93, 10.63], [8.35, -0.97, 10.68], [10.03, 1.93, 12.64], [8.36, -0.96, 12.64], [11.7, 0.96, 13.35], [10.03, -1.93, 13.35], [1.67, -2.89, 14.81], [10.03, 0.0, 14.81], [10.03, 1.93, 16.26], [8.36, -0.96, 16.26], [11.7, 0.96, 16.97], [10.03, -1.93, 16.97], [10.03, 1.93, 18.98], [11.7, 0.96, 18.98], [8.36, -0.96, 18.98], [10.03, -1.93, 18.98], [11.7, 0.96, 20.99], [10.03, -1.93, 20.99], [10.03, 1.93, 21.7], [8.36, -0.96, 21.7], [1.67, -2.89, 23.15], [10.03, 0.0, 23.15], [11.7, 0.96, 24.61], [10.03, -1.93, 24.61], [10.03, 1.93, 25.32], [8.36, -0.96, 25.32], [11.69, 0.98, 27.28], [10.02, 1.95, 27.37], [10.04, -1.91, 27.56], [8.35, -0.95, 27.33], [10.11, 2.08, 29.41], [8.17, -1.01, 29.32], [11.57, 0.95, 30.18], [10.03, -1.88, 29.85], [9.88, -0.07, 31.0], [3.46, -5.72, 6.82], [13.46, -1.88, 7.86], [8.27, 0.91, 8.07], [11.6, -1.02, 8.47], [10.12, -3.8, 8.71], [13.36, -1.94, 10.58], [11.7, -0.97, 10.58], [8.36, 0.96, 10.63], [10.02, -3.87, 10.68], [11.7, -0.96, 12.64], [10.03, -3.86, 12.64], [13.37, -1.93, 13.35], [8.36, 0.96, 13.35], [0.0, 0.0, 14.81], [11.7, -2.89, 14.81], [11.7, -0.96, 16.26], [10.03, -3.86, 16.26], [13.37, -1.93, 16.97], [8.36, 0.96, 16.97], [11.7, -0.96, 18.98], [13.37, -1.93, 18.98], [10.03, -3.86, 18.98], [8.36, 0.96, 18.98], [13.37, -1.93, 20.99], [8.36, 0.96, 20.99], [11.7, -0.96, 21.7], [10.03, -3.86, 21.7], [0.0, 0.0, 23.15], [11.7, -2.89, 23.15], [13.37, -1.93, 24.61], [8.36, 0.96, 24.61], [11.7, -0.96, 25.32], [10.03, -3.86, 25.32], [13.37, -1.92, 27.17], [11.73, -0.95, 27.37], [8.34, 0.99, 27.31], [10.03, -3.84, 27.32], [11.89, -0.85, 29.38], [9.92, -3.91, 29.37], [13.33, -1.9, 30.34], [8.31, 1.07, 30.11], [11.5, -2.82, 31.27], [5.24, -1.84, 43.58], [3.67, -0.4, 43.22], [6.75, -3.24, 43.26], [6.59, -0.35, 43.13], [5.0, 1.11, 43.54], [8.14, -1.75, 41.37], [3.6, -0.34, 41.22], [6.61, -0.37, 41.22], [6.84, -3.29, 41.22], [5.08, 1.03, 41.31], [8.19, -1.8, 39.23], [6.58, -0.34, 39.2], [3.64, -0.37, 39.18], [6.83, -3.28, 39.12], [5.23, -1.83, 39.1], [4.98, 1.16, 37.23], [6.56, -0.33, 37.14], [6.81, -3.24, 37.11], [3.69, -0.4, 37.16], [5.28, -1.88, 36.97], [5.02, 1.11, 35.12], [6.77, -3.25, 35.06], [6.63, -0.35, 35.09], [3.61, -0.35, 35.12], [8.22, -1.84, 34.94], [5.15, -1.6, 33.41], [6.57, -3.19, 32.96], [3.61, -0.32, 33.11], [6.7, -0.5, 33.05], [5.34, -4.85, 33.11], [8.03, 1.05, 43.58], [9.8, -3.29, 43.22], [9.53, -0.34, 43.26], [12.71, -3.24, 43.13], [11.13, -1.78, 43.54], [10.92, 1.14, 41.37], [9.73, -3.23, 41.22], [12.74, -3.26, 41.22], [9.63, -0.4, 41.22], [11.2, -1.86, 41.31], [10.97, 1.09, 39.23], [12.71, -3.24, 39.2], [9.76, -3.26, 39.18], [9.62, -0.39, 39.12], [8.01, 1.07, 39.1], [11.1, -1.75, 37.2], [12.69, -3.23, 37.08], [9.59, -0.37, 37.11], [9.82, -3.29, 37.1], [8.07, 1.02, 36.98], [11.17, -1.81, 35.06], [9.57, -0.36, 35.08], [12.75, -3.24, 34.99], [9.81, -3.29, 34.98], [10.95, 1.07, 34.98], [7.88, 1.01, 33.16], [9.55, -0.31, 33.02], [9.89, -3.27, 32.91], [12.81, -3.32, 32.97], [8.26, -2.11, 32.88], [14.16, -1.84, 43.58], [12.59, -0.4, 43.22], [0.62, -0.34, 43.26], [3.8, -3.24, 43.13], [2.22, -1.78, 43.54], [5.35, -4.65, 41.37], [12.52, -0.34, 41.22], [3.83, -3.26, 41.22], [0.71, -0.4, 41.22], [2.29, -1.86, 41.31], [5.4, -4.69, 39.23], [3.79, -3.24, 39.2], [12.55, -0.37, 39.18], [0.7, -0.39, 39.12], [14.14, -1.83, 39.1], [2.18, -1.76, 37.23], [3.77, -3.23, 37.11], [0.65, -0.39, 37.12], [12.59, -0.4, 37.12], [14.18, -1.89, 36.97], [2.23, -1.81, 35.12], [0.63, -0.36, 35.08], [3.78, -3.3, 35.04], [12.58, -0.38, 35.02], [5.38, -4.7, 35.15], [14.02, -1.67, 32.47], [0.47, -0.2, 32.97], [12.61, -0.44, 32.96], [3.91, -3.3, 32.98], [11.38, 0.98, 32.92]], "relaxed_positions_A": [[8.48, -2.82, 6.82], [6.78, -1.88, 7.86], [4.92, -4.87, 8.07], [4.92, -1.02, 8.47], [3.44, -3.8, 8.71], [6.68, -1.94, 10.58], [5.01, -0.97, 10.58], [5.02, -4.82, 10.63], [3.33, -3.87, 10.68], [5.01, -0.96, 12.64], [3.34, -3.86, 12.64], [6.68, -1.93, 13.35], [5.01, -4.82, 13.35], [8.36, -2.89, 14.81], [5.01, -2.89, 14.81], [5.01, -0.96, 16.26], [3.34, -3.86, 16.26], [6.68, -1.93, 16.97], [5.01, -4.82, 16.97], [5.01, -0.96, 18.98], [6.68, -1.93, 18.98], [3.34, -3.86, 18.98], [5.01, -4.82, 18.98], [6.68, -1.93, 20.99], [5.01, -4.82, 20.99], [5.01, -0.96, 21.7], [3.34, -3.86, 21.7], [8.36, -2.89, 23.15], [5.01, -2.89, 23.15], [6.68, -1.93, 24.61], [5.01, -4.82, 24.61], [5.01, -0.96, 25.32], [3.34, -3.86, 25.32], [6.69, -1.94, 27.12], [5.03, -1.0, 27.26], [5.01, -4.84, 27.28], [3.33, -3.89, 27.4], [5.23, -0.98, 29.21], [3.27, -3.96, 29.45], [6.67, -1.99, 30.05], [5.1, -4.85, 30.23], [5.09, -2.92, 31.13], [6.81, 0.07, 6.82], [5.11, 1.02, 7.86], [3.25, -1.98, 8.07], [6.59, -3.92, 8.47], [1.77, -0.91, 8.71], [5.0, 0.96, 10.58], [6.69, -3.86, 10.58], [3.34, -1.93, 10.63], [1.66, -0.97, 10.68], [6.68, -3.86, 12.64], [1.67, -0.96, 12.64], [5.01, 0.96, 13.35], [3.34, -1.93, 13.35], [6.68, 0.0, 14.81], [3.34, 0.0, 14.81], [6.68, -3.86, 16.26], [1.67, -0.96, 16.26], [5.01, 0.96, 16.97], [3.34, -1.93, 16.97], [6.68, -3.86, 18.98], [5.01, 0.96, 18.98], [1.67, -0.96, 18.98], [3.34, -1.93, 18.98], [5.01, 0.96, 20.99], [3.34, -1.93, 20.99], [6.68, -3.86, 21.7], [1.67, -0.96, 21.7], [6.68, 0.0, 23.15], [3.34, 0.0, 23.15], [5.01, 0.96, 24.61], [3.34, -1.93, 24.61], [6.68, -3.86, 25.32], [1.67, -0.96, 25.32], [5.01, 0.94, 27.43], [6.67, -3.86, 27.28], [3.35, -1.93, 27.59], [1.66, -0.97, 27.41], [6.79, -3.78, 29.25], [1.54, -1.04, 29.53], [4.96, 0.89, 29.7], [3.44, -1.94, 29.89], [3.6, -0.04, 31.02], [1.79, -2.82, 6.82], [11.79, 1.02, 7.86], [9.94, -1.98, 8.07], [9.93, 1.87, 8.47], [8.45, -0.91, 8.71], [11.69, 0.96, 10.58], [10.03, 1.93, 10.58], [10.03, -1.93, 10.63], [8.35, -0.97, 10.68], [10.03, 1.93, 12.64], [8.36, -0.96, 12.64], [11.7, 0.96, 13.35], [10.03, -1.93, 13.35], [1.67, -2.89, 14.81], [10.03, 0.0, 14.81], [10.03, 1.93, 16.26], [8.36, -0.96, 16.26], [11.7, 0.96, 16.97], [10.03, -1.93, 16.97], [10.03, 1.93, 18.98], [11.7, 0.96, 18.98], [8.36, -0.96, 18.98], [10.03, -1.93, 18.98], [11.7, 0.96, 20.99], [10.03, -1.93, 20.99], [10.03, 1.93, 21.7], [8.36, -0.96, 21.7], [1.67, -2.89, 23.15], [10.03, 0.0, 23.15], [11.7, 0.96, 24.61], [10.03, -1.93, 24.61], [10.03, 1.93, 25.32], [8.36, -0.96, 25.32], [11.7, 0.98, 27.24], [10.03, 1.95, 27.37], [10.04, -1.91, 27.55], [8.34, -0.95, 27.33], [10.1, 2.05, 29.41], [8.17, -1.01, 29.33], [11.58, 0.95, 30.21], [10.04, -1.88, 29.86], [9.86, -0.07, 31.03], [3.46, -5.72, 6.82], [13.46, -1.88, 7.86], [8.27, 0.91, 8.07], [11.6, -1.02, 8.47], [10.12, -3.8, 8.71], [13.36, -1.94, 10.58], [11.7, -0.97, 10.58], [8.36, 0.96, 10.63], [10.02, -3.87, 10.68], [11.7, -0.96, 12.64], [10.03, -3.86, 12.64], [13.37, -1.93, 13.35], [8.36, 0.96, 13.35], [0.0, 0.0, 14.81], [11.7, -2.89, 14.81], [11.7, -0.96, 16.26], [10.03, -3.86, 16.26], [13.37, -1.93, 16.97], [8.36, 0.96, 16.97], [11.7, -0.96, 18.98], [13.37, -1.93, 18.98], [10.03, -3.86, 18.98], [8.36, 0.96, 18.98], [13.37, -1.93, 20.99], [8.36, 0.96, 20.99], [11.7, -0.96, 21.7], [10.03, -3.86, 21.7], [0.0, 0.0, 23.15], [11.7, -2.89, 23.15], [13.37, -1.93, 24.61], [8.36, 0.96, 24.61], [11.7, -0.96, 25.32], [10.03, -3.86, 25.32], [13.37, -1.92, 27.15], [11.73, -0.94, 27.36], [8.34, 0.98, 27.31], [10.03, -3.84, 27.32], [11.86, -0.86, 29.38], [9.92, -3.91, 29.37], [13.35, -1.91, 30.35], [8.31, 1.07, 30.11], [11.49, -2.83, 31.28], [5.2, -1.75, 43.6], [3.64, -0.31, 43.23], [6.71, -3.15, 43.28], [6.55, -0.26, 43.14], [4.97, 1.2, 43.56], [8.1, -1.67, 41.38], [3.57, -0.25, 41.23], [6.58, -0.28, 41.23], [6.81, -3.21, 41.24], [5.04, 1.12, 41.33], [8.15, -1.71, 39.25], [6.54, -0.25, 39.22], [3.6, -0.28, 39.2], [6.79, -3.19, 39.14], [5.19, -1.74, 39.11], [4.93, 1.26, 37.31], [6.51, -0.24, 37.17], [6.8, -3.18, 37.12], [3.73, -0.39, 37.16], [5.29, -1.87, 36.97], [5.05, 1.12, 35.19], [6.8, -3.22, 35.06], [6.66, -0.34, 35.15], [3.61, -0.31, 35.1], [8.26, -1.82, 34.98], [5.2, -1.58, 33.4], [6.56, -3.17, 32.97], [3.67, -0.3, 33.1], [6.8, -0.52, 33.12], [5.4, -4.87, 33.14], [7.99, 1.14, 43.6], [9.76, -3.21, 43.23], [9.5, -0.26, 43.28], [12.68, -3.15, 43.14], [11.09, -1.69, 43.56], [10.89, 1.23, 41.38], [9.69, -3.15, 41.23], [12.7, -3.18, 41.23], [9.59, -0.31, 41.24], [11.17, -1.77, 41.33], [10.93, 1.18, 39.25], [12.67, -3.15, 39.22], [9.73, -3.18, 39.2], [9.58, -0.3, 39.14], [7.98, 1.15, 39.11], [11.06, -1.65, 37.3], [12.65, -3.13, 37.1], [9.57, -0.31, 37.13], [9.86, -3.28, 37.13], [8.09, 1.06, 36.98], [11.2, -1.78, 35.15], [9.57, -0.32, 35.08], [12.81, -3.22, 35.01], [9.87, -3.3, 35.01], [10.96, 1.11, 35.06], [7.94, 1.06, 33.23], [9.59, -0.29, 33.05], [9.92, -3.24, 32.94], [12.86, -3.3, 32.95], [8.28, -2.13, 32.89], [14.12, -1.75, 43.6], [12.55, -0.31, 43.23], [0.58, -0.26, 43.28], [3.76, -3.15, 43.14], [2.18, -1.69, 43.56], [5.32, -4.56, 41.38], [12.48, -0.25, 41.23], [3.79, -3.18, 41.23], [0.68, -0.31, 41.24], [2.25, -1.77, 41.33], [5.36, -4.61, 39.25], [3.76, -3.15, 39.22], [12.51, -0.28, 39.2], [0.66, -0.3, 39.14], [14.1, -1.74, 39.11], [2.13, -1.67, 37.32], [3.72, -3.14, 37.12], [0.65, -0.33, 37.13], [12.64, -0.39, 37.13], [14.21, -1.87, 36.98], [2.27, -1.82, 35.17], [0.71, -0.4, 35.06], [3.8, -3.29, 35.06], [12.55, -0.31, 34.95], [5.4, -4.68, 35.18], [14.01, -1.7, 32.37], [0.5, -0.2, 32.98], [12.64, -0.47, 32.93], [3.93, -3.34, 33.02], [11.38, 0.98, 32.97]], "largest_force_eV_per_A": 0.027}, "notes_on_the_results": {"warnings": ["The slab of ScAl₃C₃ carries a field, by which its levels are put 0.12 eV lower at the interface than in its middle. The values are less sure for that.", "Alone, the slab of ScAl₃C₃ has states deep in its gap, as a face that isn't fully reconstructed does. Its bare levels, the dipole and the work may therefore be far from a real surface's, and so may the line-up where the crystals hardly bond."]}, "run_times": ["structure search with the learned potential PET-MAD and D3 (258 atoms): 711 s on 16 vCPUs (AMD EPYC).", "r²SCAN+rVV10 potentials and edges of a bulk crystal in our DFT code (14 atoms): 11 s on 16 vCPUs (Intel Xeon).", "HSE06 band edges of a bulk crystal in our DFT code (14 atoms): 7 s on 16 vCPUs (AMD EPYC).", "r²SCAN+rVV10 relaxation of a slab in our DFT code, 6 runs (168 to 258 atoms): 1,108 to 6,677 s each on 16 vCPUs (AMD EPYC, Intel Xeon).", "r²SCAN+rVV10 single point of a slab in our DFT code, 2 runs (258 atoms): 1,132 to 1,730 s each on 60 vCPUs (AMD EPYC).", "r²SCAN+rVV10 single point of a slab in our DFT code (168 atoms): 1,115 s on 16 vCPUs (Intel Xeon).", "r²SCAN+rVV10 relaxation of a slab in our DFT code, 2 runs (90 atoms): 111 to 259 s each on 16 vCPUs (AMD EPYC, Intel Xeon).", "r²SCAN+rVV10 single point of a slab in our DFT code, 2 runs (90 atoms): 84 to 470 s each on 16 vCPUs (AMD EPYC, Intel Xeon)."]}